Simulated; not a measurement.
{"material": "P6₃/mmc Pm(0001) on P6₃/mmc InGaO₃(0001)", "family": "metals on semiconductors and insulators", "design": {"substrate": "InGaO3", "film": "Pm", "fit": 1}, "method": "One abrupt interface between two stoichiometric slabs in vacuum, at 0 K, with the film strained to the substrate. Indices are on the axes of each space group's standard setting. Each crystal was relaxed beforehand in r²SCAN+rVV10 in VASP. The learned potential PET-MAD ranked its faces and endings, and with D3 chose the arrangement, and but for magnetic metals and some other magnets set the film's thinning and inner displacements and each slab's far face, which DFT holds as they are. r²SCAN+rVV10 in our DFT code (PAW, 480 eV, dipole correction) relaxed up to 6 Å on each side of the interface, and the same atoms of each slab alone, for up to three pairs of endings. The values are those of the pair with the highest work of separation less the cost of its two cuts, which is the potential's less what the bare slabs gain in DFT. Band edges are those of the unstrained bulk crystals in HSE06, plus any spin–orbit shift from r²SCAN in VASP, lined up by the atoms' potentials in each slab's middle, and followed to the interface along any field there.", "check_against_measurements": {"summary": "The barriers were compared with published measurements on 249 pairs, whatever face was measured and with a pair's two barriers related by its measured gap, and were 0.45 eV off for electrons and 0.53 for holes (root mean square), with the largest misses on wide gaps. Their differences between two substrates under one metal beat predicting none, though for electrons only narrowly without the gaps of over 5 eV, but those between two metals on one substrate didn't: they were 0.44 eV off against 0.38, though 70% of those measured at 0.2 eV or more had the right sign. The works were compared with those of 62 pairs, mostly from liquid drops on ceramics or glass and then raised by 28% (the median by which the solid metals' calculated surface energies exceed their liquids' measured surface tensions), and were 0.76 J/m² too high on average, most of all on nitrides, SiC and diamond, and their differences were worse than predicting none (1.04 against 0.54 J/m²). The dipole is unchecked. Where two metals' barriers were calculated to differ by 0.65 eV or more, the measured difference was typically a third of that, so a ranking of metals is the calculation's, and may not hold in real contacts. The 25 electron barriers that were calculated at 0.6 eV or less, with 1.5 eV or more for holes, were 0.5 eV too low on average. About a fifth of the library was added after this comparison: most of its magnets, ordered alloys and semimetals, every crystal of over 24 atoms, and those with Pr, Nd or a noble gas. Eleven electron barriers with those metals, seven of them Cr's, were then 0.77 eV off, or 0.43 without Cr on BN, which was 2.2 eV too low. Three more were stopped unfinished.", "properties": {"electron barrier": {"bar": "missed, with an error in a change of substrate of 0.63 eV, against a bar of 0.40 and 1.31 for predicting no change", "least_change_taken_as_resolved": "0.65 eV"}, "hole barrier": {"bar": "missed, with an error in a change of substrate of 0.80 eV, against a bar of 0.40 and 1.71 for predicting no change", "least_change_taken_as_resolved": "0.8 eV"}}, "failed": {"a barrier's change between two metals on one substrate": "an error of 0.44 eV, against a bar of 0.40 and 0.38 for predicting no change", "work of separation": "an error in a change of 1.04 J/m², against a bar of 0.45 and 0.54 for predicting no change"}}, "known_limit": "Against measurements of liquid metals on crystals with a gap, this method's works of separation did worse than predicting no change. They are those of ideal, clean faces, and can be many times the measured ones, above all on diamond, SiC and nitrides.", "warnings": ["The 4f electrons of Pm are held in the core, as for a trivalent atom, by pslibrary's PAW files with an added f projector that was set by agreement with VASP.", "Nothing tests how far the two crystals would react in time, or whether this interface could be grown. Other faces, endings or oxygen contents can give very different values."], "caution": "Some of these results are doubtful; see the notes after them.", "substrate": {"formula": "InGaO3", "space_group": "P6_3/mmc", "lattice_lengths_A": [3.322, 3.322, 12.027], "face": "(0001)", "cells_in_the_ending": 2, "outer_planes_before_relaxing": "GaO, O₂ at 2.0 Å", "on_the_relaxed_bare_face": "each element's outermost atom lies at a depth of 0.0 Å for O, 0.7 Å for Ga and 3.5 Å for In", "hse06_gap_eV": 3.3, "r2scan_rvv10_gap_without_spin_orbit_coupling_eV": 2.19, "spin_orbit_coupling_included": true, "bare_ionisation_energy_eV": 8.01, "bare_electron_affinity_eV": 4.71}, "film": {"formula": "Pm", "space_group": "P6_3/mmc", "lattice_lengths_A": [3.66, 3.66, 11.747], "face": "(0001)", "cells_in_the_ending": 1, "outer_planes_before_relaxing": "Pm, Pm at 2.9 Å", "note": "The lattice lengths are the unstrained crystal's, and the bare levels the strained film's.", "bare_work_function_eV": 3.25}, "fit": "3 cells of Pm(0001) on 4 of InGaO₃(0001), with [01-10] along [11-20], in 38.2 Å² and 72 atoms; the film is strained by +4.8% and +4.8% in the plane and −4.4% along its normal", "values": {"electron_barrier_eV": -0.47, "hole_barrier_eV": 3.77, "work_of_separation_J_per_m2": 3.92, "shortest_distance_across_A": 2.24, "interface_dipole_eV": -0.99}, "standard_errors": {"electron_barrier_eV": 0.47, "hole_barrier_eV": 0.47, "interface_dipole_eV": 0.47}, "definitions": {"electron_barrier_eV": "The substrate's conduction edge less the Fermi level.", "hole_barrier_eV": "The Fermi level less the substrate's valence edge.", "work_of_separation_J_per_m2": "The energy to part the interface into two relaxed slabs, with the film still strained.", "shortest_distance_across_A": "The shortest distance between an atom of the substrate and one of the film.", "interface_dipole_eV": "How far joining raises the film's levels against the substrate's, from where a common vacuum level puts them.", "standard_errors": "Rough allowances for tied endings, a field in a slab, charge in r²SCAN's bands or a semimetal's gap on the k-mesh. They aren't statistical, and leave out the method's own error."}, "search": ["the learned potential PET-MAD, with D3's dispersion, relaxed 32 placings, and has a work of separation of 3.42 J/m² for this one", "InGaO₃(0001) is made neutral by a partly filled outer plane, and ends, before relaxing and in 2 cells of its face, in GaO, O₂ at 2.0 Å", "Pm ends, before relaxing and in one cell of its face, in Pm, Pm at 2.9 Å", "the potential has no spin, and was given La in place of Pm"], "other_endings": [], "bonding": "shortest distance across 2.24 Å (Pm–O, the film's atom first); contacts within 1.17 times their covalent radii and 0.7 Å of both atoms' shortest: Pm–O 18.3 per nm² at 2.24–2.41 Å, Pm–Ga 7.8 per nm² at 2.82–2.95 Å", "structure": {"cell_A": [[-6.643, 0.0, 0.0], [3.322, -5.753, 0.0], [0.0, 0.0, 43.2]], "symbols": "Ga O O O In In O O Ga O Ga O O O In In O O Ga O Ga O O O In In O O O Ga Ga O O O In In O O Ga O Ga O O O In In O O Ga O Ga O O O In In O O O Ga Pm Pm Pm Pm Pm Pm Pm Pm Pm Pm Pm Pm", "substrate_atoms": 60, "positions_from_the_learned_potential_A": [[-1.29, -4.58, 7.63], [-2.06, -3.11, 6.93], [-0.04, -1.94, 9.5], [-1.62, -4.77, 9.41], [1.62, -2.9, 10.45], [-1.63, -2.86, 10.61], [-1.67, -0.96, 11.62], [-3.31, -3.83, 11.54], [-1.66, -0.96, 13.53], [1.66, -2.88, 13.53], [-3.32, -3.84, 13.53], [-1.66, -2.88, 13.53], [-1.66, -0.96, 15.49], [-3.32, -3.84, 15.49], [1.66, -2.88, 16.54], [-1.66, -2.88, 16.54], [-0.0, -1.92, 17.59], [-1.66, -4.79, 17.59], [-0.0, -1.92, 19.55], [1.66, -2.88, 19.55], [-1.66, -4.79, 19.55], [-1.66, -2.88, 19.55], [-0.0, -1.91, 21.51], [-1.68, -4.79, 21.51], [1.63, -2.9, 22.57], [-1.63, -2.89, 22.55], [-1.66, -0.93, 23.71], [-3.33, -3.89, 23.66], [-3.86, -2.05, 25.92], [-2.8, -3.76, 25.47], [-2.95, -1.71, 7.63], [-3.72, -0.23, 6.93], [1.62, -4.82, 9.5], [-3.28, -1.89, 9.41], [-0.04, -0.02, 10.45], [0.03, -5.73, 10.61], [-0.01, -3.84, 11.62], [-4.97, -0.95, 11.54], [-0.0, -3.84, 13.53], [0.0, 0.0, 13.53], [-4.98, -0.96, 13.53], [-3.32, 0.0, 13.53], [-0.0, -3.84, 15.49], [-4.98, -0.96, 15.49], [0.0, 0.0, 16.54], [-3.32, 0.0, 16.54], [1.66, -4.79, 17.59], [-3.32, -1.92, 17.59], [1.66, -4.79, 19.55], [0.0, 0.0, 19.55], [-3.32, -1.92, 19.55], [-3.32, 0.0, 19.55], [1.68, -4.79, 21.5], [-3.33, -1.93, 21.57], [-0.02, -0.0, 22.46], [0.01, -5.72, 22.51], [0.02, -3.86, 23.6], [-5.02, -0.92, 23.61], [2.42, -4.6, 26.7], [-5.34, -0.87, 25.45], [1.65, -5.59, 36.27], [-2.77, -1.76, 33.55], [-0.6, -1.9, 30.36], [-1.96, -0.76, 26.01], [-4.99, -1.76, 36.27], [0.55, -3.68, 33.55], [-3.75, -3.35, 30.93], [1.28, -2.89, 27.68], [-1.67, -3.68, 36.27], [-2.77, -5.6, 33.55], [-0.12, -5.55, 30.32], [-2.37, -4.97, 28.17]], "relaxed_positions_A": [[-1.29, -4.58, 7.63], [-2.06, -3.11, 6.93], [-0.04, -1.94, 9.5], [-1.62, -4.77, 9.41], [1.62, -2.9, 10.45], [-1.63, -2.86, 10.61], [-1.67, -0.96, 11.62], [-3.31, -3.83, 11.54], [-1.66, -0.96, 13.53], [1.66, -2.88, 13.53], [-3.32, -3.84, 13.53], [-1.66, -2.88, 13.53], [-1.66, -0.96, 15.49], [-3.32, -3.84, 15.49], [1.66, -2.88, 16.54], [-1.66, -2.88, 16.54], [0.0, -1.92, 17.59], [-1.66, -4.79, 17.59], [0.0, -1.92, 19.55], [1.66, -2.88, 19.55], [-1.66, -4.79, 19.55], [-1.66, -2.88, 19.55], [-0.01, -1.94, 21.51], [-1.64, -4.78, 21.51], [1.67, -2.87, 22.54], [-1.64, -2.88, 22.55], [-1.71, -1.0, 23.73], [-3.32, -3.91, 23.56], [-4.14, -2.35, 25.7], [-2.99, -3.91, 25.41], [-2.95, -1.71, 7.63], [-3.72, -0.23, 6.93], [1.62, -4.82, 9.5], [-3.28, -1.89, 9.41], [-0.04, -0.02, 10.45], [0.03, -5.73, 10.61], [-0.01, -3.84, 11.62], [-4.97, -0.95, 11.54], [0.0, -3.84, 13.53], [0.0, 0.0, 13.53], [-4.98, -0.96, 13.53], [-3.32, 0.0, 13.53], [0.0, -3.84, 15.49], [-4.98, -0.96, 15.49], [0.0, 0.0, 16.54], [-3.32, 0.0, 16.54], [1.66, -4.79, 17.59], [-3.32, -1.92, 17.59], [1.66, -4.79, 19.55], [0.0, 0.0, 19.55], [-3.32, -1.92, 19.55], [-3.32, 0.0, 19.55], [1.64, -4.8, 21.51], [-3.31, -1.92, 21.53], [-0.03, -0.03, 22.48], [0.01, -5.73, 22.57], [0.06, -3.79, 23.73], [-5.02, -0.91, 23.56], [2.2, -4.9, 26.28], [-5.1, -0.71, 25.47], [1.82, -5.35, 35.54], [-2.6, -1.52, 32.82], [-0.57, -1.89, 29.95], [-2.12, -1.17, 26.06], [-4.83, -1.51, 35.54], [0.72, -3.43, 32.82], [-3.88, -3.18, 30.08], [0.44, -3.54, 26.05], [-1.5, -3.43, 35.54], [-2.6, -5.35, 32.82], [-0.03, -5.41, 29.96], [-2.73, -5.31, 27.86]], "largest_force_eV_per_A": 0.079}, "notes_on_the_results": {"warnings": ["InGaO₃'s bare levels, and so the dipole, are those of its partly filled plane, and may be far from a real surface's. So may the line-up, where the crystals hardly bond.", "The Fermi level has reached r²SCAN's own conduction band, whose carriers hold it back, so the barriers are less sure. The edges are read just behind the relaxed atoms.", "A negative barrier's size isn't reliable, since the edges were corrected after the charge had settled, and the k-mesh misses the band's extremum. It means that there is little or no barrier, and that the other is about the gap.", "The joined cell has rearranged, moving an atom of O in InGaO₃ by 1.6 Å, and another search could end elsewhere.", "The crystals have begun to react or mix, and the values include that. These atoms have lost at least half of their shortest bonds to their own crystal, and are bonded to the other: 1 O of InGaO₃ (from Ga to Pm).", "In the joined cell, through much of the slab of Pm, some distances between neighbours have changed by about 0.6 Å beyond any strain, so it may no longer have the structure that is named."]}, "run_times": ["structure search with the learned potential PET-MAD and D3 (72 atoms): 247 s on 16 vCPUs (AMD EPYC).", "r²SCAN+rVV10 potentials and edges of a bulk crystal in our DFT code (10 atoms): 6 s on 16 vCPUs (AMD EPYC).", "HSE06 band edges of a bulk crystal in our DFT code (10 atoms): 8 s on 16 vCPUs (AMD EPYC).", "r²SCAN+rVV10 relaxation of a slab in our DFT code, 3 runs (60 to 72 atoms): 61 to 602 s each on 16 vCPUs (AMD EPYC).", "r²SCAN+rVV10 single point of a slab in our DFT code, 2 runs (60 to 72 atoms): 59 to 136 s each on 16 vCPUs (AMD EPYC).", "r²SCAN+rVV10 relaxation of a slab in our DFT code (12 atoms): 53 s on 16 vCPUs (AMD EPYC).", "r²SCAN+rVV10 single point of a slab in our DFT code (12 atoms): 24 s on 16 vCPUs (AMD EPYC)."]}